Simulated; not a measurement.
{"property": "wetting of a surface by a metal: the energies of its first pseudomorphic layers", "metal": "Re", "substrate": "bare MgO(100)", "series": ["Whole layers on bare MgO(100), by the metal", "Whole layers of Re, by the substrate"], "slab": "The slab was cut from the bulk crystal, with 3 planes, of which the lowest is held. Its back is bare and relaxed. Its cell has 6 atoms.", "method": "Plane-wave PAW DFT, with a dipole correction, a 16×16 k-mesh shifted off Γ and 0.15 eV of Gaussian smearing, from which the energies are extrapolated to none. r²SCAN+rVV10 (cutoff 570 eV) chose the structures. PBEsol (510 eV) and rev-vdW-DF2 (510 eV) relaxed those again wherever they give a value, with no wider search. All are on r²SCAN+rVV10's lattice. In the DFT code each final energy had a search for lower electronic states with collinear spins, which doesn't try every magnetic order. There is no spin–orbit, zero-point or thermal term, and no vibrations were calculated. The free atom is in each method's lowest state, which needn't be the real atom's.", "search": "Each layer has one atom in the face's smallest cell. It was relaxed from several symmetric places on each of the lowest stacks so far. Each method then relaxed the best again from a shifted start with no symmetry, while the other places may be saddles. The face's smallest cell allows nothing with a longer period, such as a slightly denser or looser layer, a dislocation, a ripple, or an alloy or antiferromagnetic order within a layer, any of which could lie lower. The clean face is unreconstructed too, which favours wetting where the real one reconstructs.", "definitions": "A layer's energy is the best stack's with it less the best without it, for each atom, over the unstrained bulk metal. If the first is negative, a whole layer is lower than large islands on this bare surface, so the metal wets it in equilibrium. If it's positive, this pseudomorphic layer alone doesn't wet.", "known_errors": "This method missed our own mark against measurements. In r²SCAN+rVV10 the first layer's sign gave the observed growth in 29 of 35 pairs, and wrongly said 'wets' in 1 and 'does not wet' in 5, while guessing that metals alone are wetted gets 29. Most of the latter misses are cobalt's. Real growth needn't be in equilibrium, and no nitride or carbide was among those pairs. On twelve of their own faces, metals' layers, which should be zero, were within 0.04 eV of it (about 1% of their cohesive energies). The smallest cell can hold a layer that isn't stable. ", "layers'_energies_over_the_bulk_metal_eV": {"layer 1": {"r²SCAN+rVV10": 4.22, "PBEsol": 4.19, "rev-vdW-DF2": 4.01}, "layer 2": {"r²SCAN+rVV10": -1.56, "PBEsol": -1.57, "rev-vdW-DF2": -1.47}, "layer 3": {"r²SCAN+rVV10": 1.12, "PBEsol": 1.13, "rev-vdW-DF2": 1.1}}, "agreement_on_the_sign": {"layer 1": "all 3 methods agree", "layer 2": "all 3 methods agree", "layer 3": "all 3 methods agree"}, "first_layer's_change_of_the_surface_energy_J_per_m2": {"r²SCAN+rVV10": 7.69, "PBEsol": 7.63, "rev-vdW-DF2": 7.3}, "first_layer's_binding_against_free_atoms_eV": {"r²SCAN+rVV10": 3.74, "PBEsol": 4.6, "rev-vdW-DF2": 4.07}, "free_atom's_unpaired_electrons": {"r²SCAN+rVV10": 5.0, "PBEsol": 5.0, "rev-vdW-DF2": 5.0}, "bulk_metal_cohesive_energy_eV": {"r²SCAN+rVV10": 7.96, "PBEsol": 8.79, "rev-vdW-DF2": 8.08}, "in_r²SCAN+rVV10": {"surface_cell_ang": [[2.966, 0.0], [0.0, 2.966]], "bulk_metal": "hcp, with a = 2.752 Å and c = 4.453 Å", "principal_strains_of_the_layers_percent": {"against bcc (100) at the same volume per atom": [-3.7, -3.7]}, "clean_slab": {"highest_filled_and_lowest_empty_level_on_the_mesh_from_the_vacuum_eV": [-5.48, -1.31]}, "with 1 layer": {"neighbours_beneath_from_the_first_layer_up": ["1 O at 2.10 Å, and straight above O at a depth of 2.10 Å"], "top_layer's_other_places_over_this_one_eV": {"2 Mg at 3.05 Å and 2 O at 3.06 Å": 0.78, "1 Mg at 3.28 Å, and straight above Mg at a depth of 3.28 Å": 1.02}, "bader_charges_from_the_first_layer_up_e": [-0.16], "Hirshfeld_moments_from_the_first_layer_up_muB": [0.47], "top_layer's_d_band_centre_within_-10_to_8_eV_of_the_Fermi_level_eV": -0.77, "work_function_eV": 4.75, "atoms_ang": ["O 0.000 0.000 2.000", "Mg 1.483 1.483 2.040", "Mg 0.000 0.000 4.108", "O 1.483 1.483 4.131", "Mg 1.483 1.483 6.291", "O 0.000 0.000 6.176", "Re 0.000 0.000 8.281"]}, "with 2 layers": {"neighbours_beneath_from_the_first_layer_up": ["1 O at 2.28 Å, and straight above O at a depth of 2.28 Å", "4 Re at 2.50 Å, and straight above Mg at a depth of 3.55 Å"], "bader_charges_from_the_first_layer_up_e": [-0.07, -0.02], "Hirshfeld_moments_from_the_first_layer_up_muB": [0.0, 0.0], "top_layer's_d_band_centre_within_-10_to_8_eV_of_the_Fermi_level_eV": -0.94, "work_function_eV": 4.52, "atoms_ang": ["O 0.000 0.000 2.000", "Mg 1.483 1.483 2.040", "Mg 0.000 0.000 4.111", "O 1.483 1.483 4.129", "Mg 1.483 1.483 6.269", "O 0.000 0.000 6.186", "Re 0.000 0.000 8.464", "Re 1.483 1.483 9.819"]}, "with 3 layers": {"neighbours_beneath_from_the_first_layer_up": ["1 O at 2.18 Å, and straight above O at a depth of 2.18 Å", "1 Re at 2.53 Å, 1 Re at 2.66 Å, 1 Re at 2.67 Å and 1 Re at 2.80 Å", "1 Re at 2.47 Å, 2 Re at 2.59 Å and 1 Re at 2.71 Å, and straight above Re at a depth of 3.15 Å"], "bader_charges_from_the_first_layer_up_e": [-0.15, 0.14, -0.11], "Hirshfeld_moments_from_the_first_layer_up_muB": [0.0, 0.0, 0.0], "top_layer's_d_band_centre_within_-10_to_8_eV_of_the_Fermi_level_eV": -0.89, "work_function_eV": 4.63, "atoms_ang": ["O 0.000 0.000 2.000", "Mg 1.483 1.483 2.040", "Mg 0.000 0.000 4.110", "O 1.483 1.484 4.130", "Mg 1.483 1.483 6.276", "O -0.002 -0.002 6.177", "Re 0.004 0.005 8.358", "Re 1.365 1.364 9.994", "Re 2.955 2.956 11.512"]}}, "run_times": ["r²SCAN+rVV10 relaxation of a clean slab (6 atoms): 30 s on 16 vCPUs (AMD EPYC).", "r²SCAN+rVV10 relaxation of whole layers, with the search for lower states, in the DFT code, 12 runs (7 to 9 atoms): 97 to 256 s each on 8 vCPUs (AMD EPYC).", "r²SCAN+rVV10 relaxation of whole layers from a shifted start, with no symmetry, in the DFT code, 7 runs (7 to 9 atoms): 61 to 133 s each on 8 vCPUs (AMD EPYC).", "PBEsol relaxation of a clean slab (6 atoms): 5 s on 16 vCPUs (AMD EPYC).", "PBEsol relaxation of whole layers, with the search for lower states, in the DFT code, 3 runs (7 to 9 atoms): 36 to 102 s each on 8 vCPUs (AMD EPYC, Intel Xeon).", "PBEsol relaxation of whole layers from a shifted start, with no symmetry, in the DFT code, 3 runs (7 to 9 atoms): 25 to 75 s each on 8 vCPUs (AMD EPYC).", "rev-vdW-DF2 relaxation of a clean slab (6 atoms): 7 s on 16 vCPUs (AMD EPYC).", "rev-vdW-DF2 relaxation of whole layers, with the search for lower states, in the DFT code, 3 runs (7 to 9 atoms): 32 to 133 s each on 8 vCPUs (AMD EPYC).", "rev-vdW-DF2 relaxation of whole layers from a shifted start, with no symmetry, in the DFT code, 3 runs (7 to 9 atoms): 32 to 69 s each on 8 vCPUs (AMD EPYC).", "r²SCAN+rVV10 single point of a clean slab, with the search for lower states, in the DFT code (6 atoms): 23 s on 16 vCPUs (AMD EPYC).", "r²SCAN+rVV10 states of a free atom in the DFT code (1 atoms): 43 s on 8 vCPUs (AMD EPYC).", "r²SCAN+rVV10 relaxation of a bulk metal in the DFT code (2 atoms): 18 s on 8 vCPUs (AMD EPYC).", "PBEsol single point of a clean slab, with the search for lower states, in the DFT code (6 atoms): 16 s on 16 vCPUs (AMD EPYC).", "PBEsol states of a free atom in the DFT code (1 atoms): 14 s on 8 vCPUs (AMD EPYC).", "PBEsol relaxation of a bulk metal in the DFT code (2 atoms): 11 s on 8 vCPUs (AMD EPYC).", "rev-vdW-DF2 single point of a clean slab, with the search for lower states, in the DFT code (6 atoms): 17 s on 16 vCPUs (AMD EPYC).", "rev-vdW-DF2 states of a free atom in the DFT code (1 atoms): 25 s on 8 vCPUs (AMD EPYC).", "rev-vdW-DF2 relaxation of a bulk metal in the DFT code (2 atoms): 15 s on 8 vCPUs (AMD EPYC)."]}